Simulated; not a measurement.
{"formula": "CmHCl2", "space_group": "R3m", "property": "Bader charges", "method": {"name": "r²SCAN+rVV10, with Bader's analysis of the density", "program": "our DFT code", "known_error": "In our tests on over 100 crystals, our DFT code's and VASP's mean charges of an element differed by 0.01 e in the median, and by about 0.3 e at most, in perchlorates, where our DFT code's match a calculation with all the electrons."}, "notes": ["A Bader charge is not an oxidation state: in a salt it's usually smaller, and in an alloy it also counts how the atoms share the space.", "Our own script averages the atoms' charges, and gives any maximum of the density on a bond between two like atoms of a non-metal or metalloid to those atoms.", "The values leave out spin–orbit coupling.", "The remaining notes are on the crystal's structure and ground state.", "Nearly all the compounds of Cm from which the hull is built are copies of like elements' compounds, so a missing competing phase is likelier than usual.", "The gap of a halide in r²SCAN+rVV10 is typically 25 to 35% too narrow, by our tests.", "With spin–orbit coupling a gap in r²SCAN+rVV10 is usually too narrow, so it needn't be nearer the real one than the gap without.", "r²SCAN+rVV10 can choose the wrong magnetic order, or give one to a crystal that really has none."], "values": {"mean_charges_e": {"Cm": 1.93, "H": -0.57, "Cl": -0.68}, "mean_basin_volumes_Å3": {"Cm": 17.8, "H": 6.9, "Cl": 28.8}}, "structure": {"cell": {"a": 3.836, "c": 19.445}, "sites": [["Cm", "3a", 0, 0, 0], ["H", "3a", 0, 0, 0.3334], ["Cl", "3a", 0, 0, 0.5752], ["Cl", "3a", 0, 0, 0.7581]], "relaxed_in": "r²SCAN+rVV10", "starting_structure": "a guess, made by putting other elements into another crystal's structure, with its cell estimated from like compounds, by learned potentials and a fit to DFT's volumes"}, "ground_state": {"method": "r²SCAN+rVV10", "program": "our DFT code", "energy_above_hull_meV_per_atom": 0, "magnetic_order": "antiferromagnetic"}, "run_times": {"this_property": ["Our DFT code, r²SCAN+rVV10 single point with Bader charges (8 atoms, 256 k-points, spin-polarised): 19 s on 16 vCPUs (Intel Xeon)."]}}